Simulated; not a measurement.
{"series": "The ideal strength of bcc Ta in tension along [1 0 0], by pressure", "what_changes": "the hydrostatic pressure", "about": "These values are gathered from the members' own records, and the series may have further members that aren't given here. A pair of members is compared in the methods that have both. The methods disagree on it if two put it in opposite orders, each by more than any stated margin, and it's otherwise too close to tell if one is within that margin. Signs are counted likewise. A percentage is null where the mean size is within the margin. Agreement between methods doesn't show that they're right.", "quantities": [{"quantity": "the peak stress, in GPa", "methods_and_checks": [{"for": ["-2 GPa", "4 GPa", "8 GPa"], "about": "The ideal strength is the first peak of the true stress against the engineering strain, along a path that keeps the cell's periodicity and the symmetry that the load leaves. It is an upper bound for a crystal with no defects, and real ones usually fail far below it. Each functional followed its own path in VASP 6.6.1 (a patched build). Values of this sort haven't been checked against measurements."}, {"for": ["0 GPa"], "about": "The ideal strength is the first peak of the true stress against the engineering strain, along a path that keeps the cell's periodicity and the symmetry that the load leaves. It is an upper bound for a crystal with no defects, and real ones usually fail far below it. Each functional followed its own path in VASP 6.6.1 (a patched build). On the cases calculated so far, the main method missed its check against published measurements, most of them taken from abstracts or at second hand: the limit in tension should be at least the strength of the best whiskers, nanowires and sheets, and was 2.4 times that at the median of 31 axes. But it was over 10% below in 5, mostly fcc metals along [1 1 0], whose measurements are themselves doubtful. Over all, the order was right in 84% of the pairs whose measurements differ by over 30%."}], "members": [{"member": "-2 GPa", "r2SCAN": 13.3, "PBEsol": 14.6, "RPBE": 11.9}, {"member": "0 GPa", "r2SCAN": 13.8, "PBEsol": 15.1, "RPBE": 12.4}, {"member": "4 GPa", "r2SCAN": 14.8, "PBEsol": 16.2, "RPBE": 13.4}, {"member": "8 GPa", "r2SCAN": 15.8, "PBEsol": 17.2, "RPBE": 14.3}], "agreement": {"margin": 0.2, "all methods": {"on_each_member's_sign": {"agree": 4, "disagree": 0}, "on_each_pair's_order": {"agree": 6, "disagree": 0}}, "PBEsol against r2SCAN": {"on_each_member's_sign": {"agree": 4, "disagree": 0}, "on_each_pair's_order": {"agree": 6, "disagree": 0}, "mean_difference": 1.35, "mean_absolute_difference_as_percent_of_the_mean_size": 9.4, "mean_absolute_difference_in_changes_between_members_as_percent_of_their_mean_size": 4.7}, "RPBE against r2SCAN": {"on_each_member's_sign": {"agree": 4, "disagree": 0}, "on_each_pair's_order": {"agree": 6, "disagree": 0}, "mean_difference": -1.43, "mean_absolute_difference_as_percent_of_the_mean_size": 9.9, "mean_absolute_difference_in_changes_between_members_as_percent_of_their_mean_size": 3.5}}}, {"quantity": "the strain at the peak, in per cent", "methods_and_checks": [{"for": ["-2 GPa", "4 GPa", "8 GPa"], "about": "The ideal strength is the first peak of the true stress against the engineering strain, along a path that keeps the cell's periodicity and the symmetry that the load leaves. It is an upper bound for a crystal with no defects, and real ones usually fail far below it. Each functional followed its own path in VASP 6.6.1 (a patched build). Values of this sort haven't been checked against measurements."}, {"for": ["0 GPa"], "about": "The ideal strength is the first peak of the true stress against the engineering strain, along a path that keeps the cell's periodicity and the symmetry that the load leaves. It is an upper bound for a crystal with no defects, and real ones usually fail far below it. Each functional followed its own path in VASP 6.6.1 (a patched build). On the cases calculated so far, the main method missed its check against published measurements, most of them taken from abstracts or at second hand: the limit in tension should be at least the strength of the best whiskers, nanowires and sheets, and was 2.4 times that at the median of 31 axes. But it was over 10% below in 5, mostly fcc metals along [1 1 0], whose measurements are themselves doubtful. Over all, the order was right in 84% of the pairs whose measurements differ by over 30%."}], "members": [{"member": "-2 GPa", "r2SCAN": 16.4, "PBEsol": 16.7, "RPBE": 16.6}, {"member": "0 GPa", "r2SCAN": 16.4, "PBEsol": 16.7, "RPBE": 16.6}, {"member": "4 GPa", "r2SCAN": 16.5, "PBEsol": 16.6, "RPBE": 16.6}, {"member": "8 GPa", "r2SCAN": 16.5, "PBEsol": 16.7, "RPBE": 16.6}], "agreement": {"margin": 2.0, "all methods": {"on_each_member's_sign": {"agree": 4, "disagree": 0}, "on_each_pair's_order": {"agree": 0, "disagree": 0, "too_close_to_tell": 6}}, "PBEsol against r2SCAN": {"on_each_member's_sign": {"agree": 4, "disagree": 0}, "on_each_pair's_order": {"agree": 0, "disagree": 0, "too_close_to_tell": 6}, "mean_difference": 0.225, "mean_absolute_difference_as_percent_of_the_mean_size": 1.4, "mean_absolute_difference_in_changes_between_members_as_percent_of_their_mean_size": null}, "RPBE against r2SCAN": {"on_each_member's_sign": {"agree": 4, "disagree": 0}, "on_each_pair's_order": {"agree": 0, "disagree": 0, "too_close_to_tell": 6}, "mean_difference": 0.15, "mean_absolute_difference_as_percent_of_the_mean_size": 0.9, "mean_absolute_difference_in_changes_between_members_as_percent_of_their_mean_size": null}}}]}